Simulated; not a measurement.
{"series": "Adsorption of ammonia and the primary amines, RNH2, on bare Cu₂O(111)", "what_changes": "the group R", "about": "These values are gathered from the members' own records, and the series may have further members that aren't given here. A pair of members is compared in the methods that have both. The methods disagree on it if two put it in opposite orders, each by more than any stated margin, and it's otherwise too close to tell if one is within that margin. Signs are counted likewise. A percentage is null where the mean size is within the margin. Agreement between methods doesn't show that they're right.", "quantities": [{"quantity": "adsorption energy, in eV", "methods_and_checks": ["Plane-wave PAW DFT, with one adsorbate in a periodic slab's cell. A learned potential proposed the poses, r²SCAN+rVV10 relaxed the best, and the other functionals took its lowest structure, which they relaxed again on metals and left as it was elsewhere, so another form may be lower in them. Each value is for the lowest structure found in which the adsorbate stays whole, counted from the clean slab and the free adsorbate, and is negative for binding. A member that reacted in every start, or in effect in its lowest structure, is missing. Reactions weren't searched for and no barrier was calculated, so a member with no remark on a lower product may be only metastable too. Members can also differ in their cell, as each one's coverage shows, and unlike surfaces in their slab's thickness and in how fully they're ended."], "members": [{"member": "NH3", "note": "0.8 per nm²; N bonded to the surface's Cu at 1.91 Å; counted from another form of the clean slab, 0.11 eV below its first in r²SCAN+rVV10", "r²SCAN+rVV10": -1.61, "rev-vdW-DF2": -1.51, "RPBE-D3": -1.57, "HSE06-D3": -1.69, "ωB97M-V": -1.79}, {"member": "BuNH2", "note": "0.8 per nm²; N bonded to the surface's Cu at 1.92 Å; counted from another form of the clean slab, 0.11 eV below its first in r²SCAN+rVV10", "r²SCAN+rVV10": -2.07, "rev-vdW-DF2": -1.87, "RPBE-D3": -2.15, "HSE06-D3": -2.19, "ωB97M-V": -2.22}, {"member": "aniline", "note": "0.8 per nm²; N bonded to the surface's Cu at 1.94 Å; counted from another form of the clean slab, 0.11 eV below its first in r²SCAN+rVV10", "r²SCAN+rVV10": -1.81, "rev-vdW-DF2": -1.56, "RPBE-D3": -1.81, "HSE06-D3": -1.98, "ωB97M-V": -1.99}], "agreement": {"margin": 0.05, "all methods": {"on_each_member's_sign": {"agree": 3, "disagree": 0}, "on_each_pair's_order": {"agree": 2, "disagree": 0, "too_close_to_tell": 1}}, "rev-vdW-DF2 against r²SCAN+rVV10": {"on_each_member's_sign": {"agree": 3, "disagree": 0}, "on_each_pair's_order": {"agree": 2, "disagree": 0, "too_close_to_tell": 1}, "mean_difference": 0.183, "mean_absolute_difference_as_percent_of_the_mean_size": 10.0, "mean_absolute_difference_in_changes_between_members_as_percent_of_their_mean_size": 32.6}, "RPBE-D3 against r²SCAN+rVV10": {"on_each_member's_sign": {"agree": 3, "disagree": 0}, "on_each_pair's_order": {"agree": 3, "disagree": 0}, "mean_difference": -0.0133, "mean_absolute_difference_as_percent_of_the_mean_size": 2.2, "mean_absolute_difference_in_changes_between_members_as_percent_of_their_mean_size": 26.1}, "HSE06-D3 against r²SCAN+rVV10": {"on_each_member's_sign": {"agree": 3, "disagree": 0}, "on_each_pair's_order": {"agree": 3, "disagree": 0}, "mean_difference": -0.123, "mean_absolute_difference_as_percent_of_the_mean_size": 6.7, "mean_absolute_difference_in_changes_between_members_as_percent_of_their_mean_size": 19.6}, "ωB97M-V against r²SCAN+rVV10": {"on_each_member's_sign": {"agree": 3, "disagree": 0}, "on_each_pair's_order": {"agree": 3, "disagree": 0}, "mean_difference": -0.17, "mean_absolute_difference_as_percent_of_the_mean_size": 9.3, "mean_absolute_difference_in_changes_between_members_as_percent_of_their_mean_size": 6.5}}}]}